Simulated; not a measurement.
{"formula": "YCuSe2", "space_group": "C2/m", "property": "effective masses", "method": {"name": "r²SCAN without spin–orbit coupling or phonons, as the bare bands' conductivity masses, averaged over each edge's carriers at 300 K", "program": "The DFT code and BoltzTraP2 26.3.1", "known_error": "In our tests against HSE06 with spin–orbit coupling, r²SCAN's mean masses were 8% off for the electrons of 12 semiconductors and 13% off for the holes of nine, which were mostly too light."}, "notes": ["A carrier's mass is the harmonic mean over directions.", "The distance to the next band is the least at one k-point, among the states within 0.1 eV of the edge.", "Coordinates of k are in the reciprocal axes of the conventional cell.", "The remaining notes are on the crystal's structure and ground state.", "r²SCAN puts Cu's and Ag's filled d levels too high, so such a compound's gap is typically 0.6 to 1.1 eV too narrow, and can close."], "values": {"electron_mass_mₑ": 0.95, "electron_masses_by_direction_mₑ": {"at 3° from c": 0.51, "along b": 0.91, "at 3° from the normal to the bc plane": 10}, "electron_density_of_states_mass_mₑ": 2.4, "effective_density_of_conduction_states_at_300_K_per_cm3": 9.5e+19, "conduction_bottom_at": "near k = (0.93, 0.48, −0.49)", "distance_to_the_next_conduction_band_eV": 0.16, "hole_mass_mₑ": 0.85, "hole_masses_by_direction_mₑ": {"normal to the bc plane": 0.54, "along c": 1.2, "along b": 1.2}, "hole_density_of_states_mass_mₑ": 1.0, "effective_density_of_valence_states_at_300_K_per_cm3": 2.5e+19, "valence_top_at": "Γ", "distance_to_the_next_valence_band_eV": 0.01}, "structure": {"cell": {"a": 14.556, "b": 4.07, "c": 7.088, "beta": 117.98}, "sites": [["Y", "4i", 0.2496, 0, 0.255], ["Cu", "4i", 0.0642, 0, 0.4056], ["Se", "4i", 0.1267, 0, 0.7954], ["Se", "4i", 0.3805, 0, 0.7058]], "relaxed_in": "r²SCAN", "starting_structure": "a guess, made by putting other elements into another crystal's structure, and relaxing or resizing it with learned potentials"}, "ground_state": {"method": "r²SCAN", "program": "dft", "energy_above_hull_meV_per_atom": 3, "magnetic_order": "none"}, "run_times": {"this_property": ["r²SCAN single point with band energies, 2 runs (8 atoms, 48 k-points): 10 s (bands at 1 k-point) and 18 s (bands at 85 k-points) on 4 vCPUs (AMD EPYC).", "r²SCAN single point with band energies, 4 runs (8 atoms, 48 k-points): from 8 s (bands at 264 k-points) to 14 s (bands at 320 k-points) on 16 vCPUs (AMD EPYC), summing to 42 s.", "BoltzTraP2, band interpolation and Boltzmann transport (8 atoms, 5 bands, 594 irreducible k-points): 8 s on 4 vCPUs (AMD EPYC).", "Together these used 14 vCPU-minutes."]}}